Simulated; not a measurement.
{"material": "amorphous As₃₇Ge₂₀Se₂₉.₂Te₁₃.₈", "family": "chalcogenide glasses", "design": {"Ge": 20, "As": 37, "Sb": 0, "Si": 0, "Ga": 0, "chalcogens": {"Se": 68, "Te": 32}}, "nominal_atomic_percent": {"As": 37, "Ge": 20, "Se": 29.24, "Te": 13.76}, "method": "One small cell of this glass, which a learned potential quenched from the melt. r²SCAN-D3 in the DFT code relaxed the atoms without spin, in a cell whose volume the potential had set, and HSE06 was run on the result. A gap lies between a cell's highest filled and lowest empty levels at Γ. The gap without tail states leaves about four orbitals per hundred atoms out of each band. The formation energy is from the elements' crystals, with no correction. The quench is many orders of magnitude faster than any real melt's, and the glass has no hydrogen or pores, so a deposited film may be denser or lighter. This composition may crystallise or unmix when it is really melted. In tests r²SCAN-D3 lowered the potential's resting cells by 20 to 75 meV/atom, so the potential's structures are approximate.", "check_against_measurements": "None of these values has been checked against measurements.", "atoms_in_the_cell": {"As": 30, "Ge": 16, "Se": 24, "Te": 11}, "shows_crystalline_order": false, "formation_energy_ev_per_atom": -0.005, "r2scan_gap_ev": 0.513, "r2scan_gap_without_tail_states_ev": 1.154, "hse06_gap_ev": 0.791, "hse06_gap_without_tail_states_ev": 1.569, "relaxation": {"converged": true, "steps": 11, "energy_change_ev": -1.569, "largest_force_left_ev_per_angstrom": 0.049}, "structure_from_the_learned_potential": {"cubic_cell_side_angstrom": 13.424, "positions_angstrom": {"As": [[9.51, 10.048, 10.239], [7.882, 4.059, 1.89], [6.952, 0.558, 3.126], [10.595, 7.731, 5.615], [8.912, 13.351, 0.265], [11.307, 0.501, 8.459], [4.361, 5.271, 5.382], [11.188, 7.465, 1.783], [11.843, 9.801, 2.222], [4.867, 6.608, 11.213], [10.297, 0.92, 2.089], [5.973, 0.276, 8.519], [5.395, 3.525, 1.888], [0.745, 9.323, 3.14], [9.763, 3.936, 7.004], [10.0, 1.49, 6.517], [0.267, 10.257, 5.432], [2.628, 11.428, 7.892], [11.438, 7.555, 12.716], [2.586, 11.115, 10.37], [11.02, 9.966, 12.28], [3.032, 5.897, 9.649], [11.34, 10.378, 8.525], [2.917, 11.672, 0.496], [11.872, 2.499, 0.902], [8.689, 2.289, 3.429], [4.273, 2.872, 10.955], [5.464, 7.558, 5.543], [7.855, 5.809, 3.659], [4.38, 3.993, 8.721]], "Ge": [[4.467, 10.87, 3.919], [8.178, 10.254, 4.903], [8.027, 3.251, 9.346], [1.613, 11.527, 2.552], [9.211, 6.65, 12.116], [11.39, 9.902, 4.624], [8.734, 7.561, 2.167], [9.844, 1.361, 11.92], [12.721, 10.407, 10.537], [5.028, 2.048, 3.948], [9.926, 5.325, 4.911], [0.559, 1.434, 1.773], [12.968, 3.245, 4.685], [11.938, 8.131, 7.68], [12.025, 4.247, 7.891], [4.884, 10.421, 7.675]], "Se": [[6.12, 3.607, 5.523], [6.768, 0.915, 0.74], [0.562, 12.396, 10.73], [5.36, 4.53, 12.318], [0.687, 8.268, 6.689], [7.467, 7.246, 0.169], [12.026, 1.154, 5.268], [13.045, 12.777, 2.494], [12.162, 1.14, 12.349], [6.484, 5.138, 8.871], [12.555, 2.398, 9.276], [6.351, 1.529, 10.617], [5.034, 11.155, 1.602], [7.806, 9.697, 2.647], [1.519, 2.782, 3.471], [9.332, 0.302, 9.832], [6.134, 11.437, 5.654], [4.798, 8.049, 7.818], [0.402, 4.602, 6.404], [3.658, 8.67, 4.327], [2.847, 12.527, 4.339], [10.002, 11.743, 5.132], [8.491, 8.49, 6.475], [11.504, 4.526, 3.321]], "Te": [[1.305, 8.794, 10.506], [8.511, 7.673, 9.827], [6.21, 11.356, 9.673], [12.091, 6.289, 9.498], [4.287, 5.69, 2.783], [3.454, 7.727, 13.149], [3.371, 0.489, 8.194], [2.677, 0.88, 0.304], [1.528, 5.806, 0.112], [9.211, 3.934, 11.717], [1.41, 4.434, 11.166]]}}, "structure_relaxed_by_dft": {"cubic_cell_side_angstrom": 13.424, "positions_angstrom": {"As": [[9.393, 10.197, 10.158], [8.062, 4.122, 1.89], [7.276, 0.608, 3.283], [10.456, 7.73, 5.922], [9.075, 13.186, 0.414], [11.46, 0.774, 8.281], [4.332, 5.024, 5.293], [11.032, 7.522, 1.601], [11.511, 9.821, 2.287], [4.927, 6.506, 11.078], [10.456, 1.056, 2.028], [5.991, 0.329, 8.453], [5.676, 3.388, 1.873], [0.43, 9.221, 3.083], [9.948, 4.206, 6.96], [10.076, 1.806, 6.446], [0.063, 10.278, 5.338], [2.507, 11.381, 7.906], [11.274, 7.909, 12.613], [2.574, 11.175, 10.44], [10.791, 10.294, 12.229], [2.969, 5.894, 9.671], [11.272, 10.521, 8.525], [2.769, 11.64, 0.433], [12.001, 2.583, 0.743], [8.944, 2.395, 3.401], [4.216, 2.788, 11.143], [5.314, 7.37, 5.325], [7.869, 5.821, 3.704], [4.336, 3.888, 8.879]], "Ge": [[4.29, 10.599, 3.735], [7.955, 10.085, 4.956], [8.063, 3.084, 9.367], [1.402, 11.409, 2.47], [9.161, 6.659, 12.053], [11.162, 9.809, 4.713], [8.59, 7.582, 2.086], [9.859, 1.172, 11.888], [12.642, 10.551, 10.583], [5.18, 1.969, 3.886], [10.107, 5.388, 4.765], [0.52, 1.394, 1.821], [13.245, 3.435, 4.768], [11.929, 8.251, 7.906], [12.199, 4.405, 7.917], [4.728, 10.357, 7.594]], "Se": [[6.201, 3.547, 5.579], [6.93, 0.738, 0.888], [0.588, 12.536, 10.51], [5.215, 4.506, 12.443], [0.56, 8.365, 6.716], [7.393, 7.535, 0.063], [12.153, 1.409, 5.254], [12.92, 12.734, 2.453], [12.225, 0.982, 12.411], [6.456, 5.01, 8.964], [12.456, 2.62, 9.438], [6.44, 1.473, 10.574], [4.851, 10.948, 1.446], [7.781, 9.824, 2.633], [1.651, 2.631, 3.545], [9.726, 13.359, 9.754], [5.868, 11.292, 5.512], [4.83, 8.001, 7.676], [0.738, 4.616, 6.59], [3.395, 8.444, 4.253], [2.717, 12.232, 4.289], [9.716, 11.588, 5.408], [8.243, 8.316, 6.575], [12.017, 4.962, 3.405]], "Te": [[1.217, 8.983, 11.108], [8.438, 7.789, 9.794], [6.378, 11.314, 9.327], [12.289, 6.349, 9.62], [4.549, 5.569, 2.684], [3.663, 7.688, 13.085], [3.333, 0.422, 8.066], [2.709, 0.859, 0.462], [1.463, 6.009, 0.06], [9.272, 3.806, 11.741], [1.619, 4.315, 11.329]]}}, "run_times": ["a learned potential's quench at 0.5 K/ps in LAMMPS, 4 melts to a run, 4 runs (400 atoms): 7,648 to 9,398 s each on 4 vCPUs (AMD EPYC).", "a learned potential's quench of 6 small cells in LAMMPS (81 atoms): 241 s on 4 vCPUs (AMD EPYC).", "r²SCAN-D3 relaxation, 6 runs (78 to 81 atoms): 102 to 432 s each on 16 vCPUs (AMD EPYC, Intel Xeon).", "r²SCAN-D3 single point, 6 runs (78 to 81 atoms): 10 to 18 s each on 16 vCPUs (AMD EPYC, Intel Xeon).", "HSE06 single point, 6 runs (78 to 81 atoms): 29 to 73 s each on 16 vCPUs (AMD EPYC, Intel Xeon)."]}